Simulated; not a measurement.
{"material": "amorphous Si₆₈Sc₂₆Ta₆ oxynitride with 27% N", "family": "silicate, aluminate and oxynitride glasses", "design": {"Al": 0, "Mg": 0, "Sr": 0, "La": 0, "Y": 0, "Sc": 26, "Ta": 6, "Ti": 0, "nitrogen": 27}, "nominal_atomic_percent": {"Si": 25.43, "Sc": 9.72, "Ta": 2.24, "O": 45.7, "N": 16.9}, "method": "One small cell of this glass, which a learned potential quenched from the melt. r²SCAN in the DFT code relaxed the atoms without spin, in a cell whose volume the potential had set, and HSE06 was run on the result. A gap lies between a cell's highest filled and lowest empty levels at Γ, so tail and defect states count. The formation energy is from the elements' crystals and O₂ and N₂ molecules, with no correction. The quench is many orders of magnitude faster than any real melt's, and the glass has no hydrogen or pores, so a deposited film may be denser or lighter. This composition may crystallise, unmix or lose nitrogen when it is really melted.", "check_against_measurements": "None of these values has been checked against measurements.", "atoms_in_the_cell": {"N": 14, "O": 38, "Sc": 8, "Si": 21, "Ta": 2}, "shows_crystalline_order": false, "formation_energy_ev_per_atom": -2.509, "r2scan_gap_ev": 3.183, "hse06_gap_ev": 4.181, "relaxation": {"converged": true, "steps": 10, "energy_change_ev": -0.165, "largest_force_left_ev_per_angstrom": 0.035}, "structure_from_the_learned_potential": {"cubic_cell_side_angstrom": 10.235, "positions_angstrom": {"N": [[8.477, 8.776, 2.048], [0.928, 1.542, 7.811], [9.475, 5.867, 4.456], [3.503, 0.45, 6.603], [4.462, 4.752, 4.049], [6.358, 9.969, 3.731], [8.138, 2.103, 1.139], [3.658, 3.507, 1.393], [8.341, 4.391, 2.597], [6.301, 9.525, 6.528], [6.313, 2.604, 3.633], [2.273, 2.653, 5.976], [5.148, 3.0, 6.234], [1.073, 0.294, 5.14]], "O": [[3.473, 8.277, 1.123], [7.066, 4.706, 5.018], [7.437, 9.951, 9.96], [1.566, 4.155, 8.478], [4.318, 6.847, 6.288], [7.13, 6.942, 3.529], [3.227, 7.292, 8.717], [5.87, 7.063, 8.373], [9.892, 0.601, 10.03], [0.387, 8.088, 6.328], [2.612, 8.283, 5.015], [7.866, 7.479, 9.891], [0.975, 3.739, 1.518], [0.985, 6.571, 10.145], [9.96, 0.544, 2.864], [5.186, 1.389, 1.539], [4.701, 6.002, 1.551], [8.042, 1.363, 5.436], [2.439, 5.597, 2.875], [4.431, 7.68, 3.544], [8.1, 1.768, 8.538], [9.953, 3.85, 6.774], [0.87, 8.978, 1.137], [8.393, 6.651, 7.47], [6.024, 8.356, 1.416], [0.474, 8.393, 3.598], [6.256, 3.931, 0.698], [4.38, 4.938, 8.129], [4.927, 2.607, 9.201], [2.066, 1.705, 2.819], [8.325, 8.981, 4.799], [6.833, 4.043, 7.892], [4.245, 1.162, 4.285], [2.039, 1.691, 0.143], [1.732, 5.59, 5.414], [0.016, 2.737, 4.092], [1.798, 9.632, 9.051], [8.701, 4.561, 10.104]], "Sc": [[7.343, 8.393, 7.883], [0.545, 4.687, 3.533], [8.35, 2.268, 3.266], [7.442, 5.719, 8.909], [10.032, 6.188, 6.318], [0.525, 4.72, 10.035], [4.508, 9.284, 5.399], [8.208, 2.792, 6.934]], "Si": [[1.045, 8.798, 5.065], [7.977, 5.53, 3.839], [7.264, 10.162, 5.316], [8.351, 1.137, 10.0], [7.497, 8.541, 3.44], [5.056, 2.794, 0.618], [5.737, 3.783, 4.697], [3.877, 4.88, 2.415], [7.867, 3.778, 1.086], [1.091, 0.83, 9.348], [5.258, 3.59, 7.893], [7.471, 8.617, 0.697], [2.175, 2.618, 1.467], [4.4, 6.557, 7.915], [10.096, 9.197, 2.345], [1.887, 0.949, 6.51], [3.871, 1.926, 5.786], [5.514, 1.217, 3.177], [0.818, 1.345, 3.812], [1.176, 3.199, 7.244], [4.69, 7.588, 1.939]], "Ta": [[3.273, 6.351, 4.722], [2.075, 8.081, 10.113]]}}, "structure_relaxed_by_dft": {"cubic_cell_side_angstrom": 10.235, "positions_angstrom": {"N": [[8.51, 8.755, 2.043], [0.938, 1.56, 7.829], [9.466, 5.861, 4.473], [3.493, 0.475, 6.609], [4.475, 4.763, 4.035], [6.383, 10.0, 3.708], [8.184, 2.123, 1.14], [3.67, 3.508, 1.379], [8.317, 4.406, 2.596], [6.305, 9.49, 6.474], [6.307, 2.622, 3.638], [2.267, 2.668, 6.008], [5.144, 3.006, 6.243], [1.078, 0.297, 5.146]], "O": [[3.523, 8.243, 1.048], [7.071, 4.707, 5.042], [7.421, 9.984, 9.999], [1.521, 4.192, 8.489], [4.293, 6.603, 6.281], [7.12, 6.946, 3.545], [3.194, 7.239, 8.678], [5.821, 7.01, 8.354], [9.885, 0.556, 10.017], [0.346, 8.098, 6.331], [2.628, 8.278, 5.118], [7.83, 7.509, 9.859], [0.994, 3.782, 1.515], [0.941, 6.629, 10.1], [10.003, 0.542, 2.848], [5.202, 1.383, 1.535], [4.745, 5.999, 1.56], [8.043, 1.354, 5.44], [2.478, 5.627, 2.871], [4.393, 7.728, 3.52], [8.129, 1.773, 8.554], [9.924, 3.833, 6.776], [0.916, 8.945, 1.15], [8.362, 6.644, 7.456], [6.067, 8.343, 1.467], [0.536, 8.392, 3.603], [6.261, 3.914, 0.686], [4.35, 4.859, 8.231], [4.944, 2.546, 9.202], [2.08, 1.765, 2.841], [8.343, 8.99, 4.755], [6.828, 4.046, 7.908], [4.259, 1.165, 4.31], [1.995, 1.699, 0.162], [1.702, 5.601, 5.353], [0.01, 2.739, 4.082], [1.806, 9.636, 9.021], [8.693, 4.589, 10.103]], "Sc": [[7.262, 8.352, 7.856], [0.563, 4.707, 3.576], [8.357, 2.281, 3.262], [7.444, 5.726, 8.908], [10.031, 6.189, 6.324], [0.511, 4.764, 10.054], [4.5, 9.386, 5.358], [8.19, 2.767, 6.935]], "Si": [[1.052, 8.799, 5.089], [7.96, 5.53, 3.855], [7.287, 10.153, 5.288], [8.365, 1.139, 10.015], [7.491, 8.546, 3.413], [5.06, 2.782, 0.611], [5.736, 3.804, 4.705], [3.901, 4.876, 2.408], [7.87, 3.784, 1.08], [1.087, 0.824, 9.35], [5.272, 3.559, 7.915], [7.49, 8.632, 0.695], [2.169, 2.643, 1.465], [4.362, 6.451, 7.914], [10.131, 9.193, 2.351], [1.873, 0.981, 6.511], [3.856, 1.953, 5.809], [5.519, 1.234, 3.174], [0.832, 1.356, 3.818], [1.153, 3.216, 7.264], [4.705, 7.58, 1.933]], "Ta": [[3.255, 6.37, 4.694], [2.089, 8.088, 10.078]]}}, "run_times": ["a learned potential's quench at 7 K/ps in LAMMPS, 4 melts to a run, 4 runs (401 atoms): 5,306 to 5,923 s each on 4 vCPUs (AMD EPYC).", "a learned potential's quench of 6 small cells in LAMMPS (83 atoms): 332 s on 4 vCPUs (AMD EPYC).", "r²SCAN relaxation, 6 runs (77 to 83 atoms): 21 to 69 s each on 16 vCPUs (AMD EPYC, Intel Xeon).", "r²SCAN single point, 6 runs (77 to 83 atoms): 9 to 10 s each on 16 vCPUs (AMD EPYC, Intel Xeon).", "HSE06 single point, 6 runs (77 to 83 atoms): 12 to 27 s each on 16 vCPUs (AMD EPYC, Intel Xeon)."]}